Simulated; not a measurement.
{"property": "local vibrational modes of a defect", "host": "4H-SiC", "formula": "SiC", "defect": "Mg on a site of Si", "symbol": "Mg_Si", "charge": "0", "space_group_of_the_host": "P6_3mc", "series": ["Local modes of an atom on a site of Si in 4H-SiC", "Local modes of Mg_Si in 4H-SiC, by charge", "Local modes of Mg_Si(0) across hosts"], "method": "Every value is calculated by DFT, and not measured, in the plane-wave PAW program VASP 6.6.1, and is in the meta-GGA r²SCAN unless it's under another method's name. The cell has 160 sites, on the lattice of r²SCAN in our DFT code, with one mean-value k-point, a cutoff of 500 eV and the PAW files C_GW_new, Mg and Si. Each run began with a rough one in PBEsol. The form and spin that it starts from were the lowest at this charge in HSE06, in a search of many sites, shapes and spins in our DFT code, on an earlier build, in which this charge is stable for some Fermi levels. That leaves out states whose carrier spreads into the host's bands. Such a search misses a lower form in about 4% of cases. r²SCAN relaxed that start, and moved the light atom (Mg#1) by ±0.02 Å along three axes. The other force constants began as the perfect supercell's in r²SCAN, with guessed springs for new bonds. Those that a local mode needs were then calculated, by further moves along it, until at least 95% of it lay along calculated moves. That analysis is by our own code. To compare methods, r²SCAN, the screened hybrid HSE06 and the GGAs PBEsol and RPBE were each set to relax the defect in a cell of 96 sites with one k-point, and to move it there along the highest of those modes, up to three (only the highest of a degenerate set), allowing for a small change in their shape. All keep that one lattice. Each method's own would change its values. There is no dispersion term, spin–orbit coupling, temperature or zero-point expansion of the lattice.", "lab_check": "For modes of heavier atoms, r²SCAN passed a check against 45 measured lines in semiconductors, with none in an oxide. It found no mode for one. Its harmonic values of the rest were 2.0% off on average and 9% at worst, and its changes between defects in one host were 8% off, with the right sign in 269 of the 270 that were over 3%. HSE06 was about 2% off, and PBEsol and RPBE 3 to 4% too low. Over both H and heavier atoms, 45 isotope shifts were 4.6% off. Most of the measured lines were read in abstracts, reviews and tables, and no mode in a gap of the host's bands was among them.", "known_error": "Most defects' modes in such crystals differ by under 3% between this cell and a smaller one. But among those for which the smaller was given up, as here, they differed by up to 15%, and no cell larger than this one was tried. Harder PAW files at 950 eV changed 115 defects' modes by 0.5% on average and 7% at most. Moving every atom changed three defects' by at most 0.2%. A mode near a band's edge can count as local in one cell and not in another, and one can be missed if it's weakly localised, above all in a gap, or if it lies mostly on a displaced neighbour. Under 1,000 cm⁻¹ HSE06's values, which come from its forces, are now and then rough. ", "definitions": "A local mode here lies outside the perfect crystal's phonon bands (over 1% above their top, or in a gap and 2.5% clear of them), and has at least 30% of its kinetic energy on the light atoms and their neighbours. The defect's other atoms may have modes of their own, which are given apart, and only where they were calculated and lie over 2% above the bands. The point group is that of the atoms within about 3 Å of the defect, to 0.05 Å. Modes that it makes degenerate are given as one, at their mean, since the cell's shape and its k-points can split them, and can lower the point group too. Wavenumbers are harmonic unless they're called anharmonic, and are for each element's commonest isotope. Whether a mode shows in infrared absorption or Raman scattering isn't calculated. A light atom's force constants and own wavenumbers are with every other atom held, along its three principal axes, and aren't lines of a spectrum. Its quartiles are those of the wavenumbers among which its kinetic energy along that axis is shared once all atoms move. Inside the host's bands these are rough, since they rest mostly on the perfect crystal's force constants, and are no sharp lines. A small v is a vacancy.", "notes": ["A smaller cell, of 96 sites, was tried first and given up. A light atom's bond came out 2.4% off the search's."], "structure_in_r²SCAN": {"shape": "One Mg lies on a 4-fold site of Si, with 4 C at 2.06 to 2.13 Å.", "point_group": "C3v", "atoms_Å": {"Mg#1": "0.000 0.000 0.000", "C#2": "0.009 0.013 2.065", "C#3": "0.006 -1.985 -0.702", "C#4": "-1.723 1.003 -0.702", "C#5": "1.746 1.011 -0.699", "Si#6": "-1.546 -2.678 0.011", "Si#7": "-3.099 0.001 0.013", "Si#8": "-1.565 0.907 -2.534", "Si#9": "1.554 -2.670 0.017", "Si#10": "1.566 0.906 -2.539"}, "largest_force_left_eV/Å": 0.01}, "electrons_in_r²SCAN": {"net_spin_μB": 2, "moments_in_the_atoms'_spheres_μB": {"Mg#1": 0.05, "C#3": 0.2, "C#4": 0.24, "C#5": 0.28}, "least_gap_within_one_spin_at_the_k_point_eV": 0.27, "energies_of_other_net_spins_above_it_unrelaxed_with_96_sites_and_one_k_point_eV": {"0 μB, with every electron paired (opposed spins weren't tried, and may lie lower)": 0.3, "4 μB": 2.98}}, "top_of_the_host's_phonon_bands_in_r²SCAN": "956 cm⁻¹, from the force constants of a perfect cell of 160 sites. Those lack the long-range field of the longest longitudinal optical waves, which may lie higher, or in a gap. Without that field a gap among the optical bands can also close, and a mode in it then isn't listed.", "local_modes": [{"r²SCAN_wavenumber_cm⁻¹": 711, "degeneracy": 1, "lies": "in the gap between the host's phonon bands, from 627 to 740 cm⁻¹", "motion": "It's mostly a motion of other atoms, with under a tenth of its kinetic energy on Mg#1.", "shares_of_its_kinetic_energy": {"C#2": 0.59, "Mg#1": 0.06}, "moves_for_a_longest_of_1": {"Mg#1": "0.00 0.00 -0.22", "C#2": "-0.03 -0.03 1.00"}, "changes_of_bonds_with_those_moves": {"Mg#1–C#2": 1.22}, "isotopes_in_r²SCAN": [{"change": "²⁶Mg in place of ²⁴Mg at Mg#1", "wavenumber_cm⁻¹": 709, "shift_cm⁻¹": -1.5}, {"change": "¹³C in place of ¹²C at C#2", "wavenumber_cm⁻¹": 694, "shift_cm⁻¹": -17.1}], "by_method_with_96_sites_and_one_k_point_cm⁻¹": {"r²SCAN": 692, "HSE06": 698, "PBEsol": 671, "RPBE": 679}, "methods'_range_as_%_of_their_mean": 4.0}, {"r²SCAN_wavenumber_cm⁻¹": 661, "degeneracy": 2, "split_in_this_cell_into_cm⁻¹": [664, 658], "lies": "in the gap between the host's phonon bands, from 627 to 740 cm⁻¹", "motion": "It's mostly a motion of other atoms, with under a tenth of its kinetic energy on Mg#1.", "shares_of_its_kinetic_energy": {"C#3": 0.29, "C#4": 0.29, "Mg#1": 0.04, "Si#7": 0.04, "Si#9": 0.04, "Si#6": 0.04, "Si#8": 0.03}, "isotopes_in_r²SCAN": [{"change": "²⁶Mg in place of ²⁴Mg at Mg#1", "wavenumber_cm⁻¹": 660, "shift_cm⁻¹": -1.0}], "by_method_with_96_sites_and_one_k_point_cm⁻¹": {"r²SCAN": 652, "HSE06": 642, "PBEsol": 645, "RPBE": 651}, "methods'_range_as_%_of_their_mean": 1.5}, {"r²SCAN_wavenumber_cm⁻¹": 647, "degeneracy": "unclear, as this cell splits it from a partner, or mixes it with another mode, or its partner was missed", "lies": "in the gap between the host's phonon bands, from 627 to 740 cm⁻¹", "motion": "It's mostly a motion of other atoms, with under a tenth of its kinetic energy on Mg#1.", "shares_of_its_kinetic_energy": {"C#5": 0.58, "Si#10": 0.06, "Mg#1": 0.03}, "moves_for_a_longest_of_1": {"Mg#1": "-0.11 -0.07 0.09", "C#3": "0.01 -0.08 -0.03", "C#4": "-0.08 0.07 -0.05", "C#5": "0.82 0.48 -0.32", "Si#8": "0.05 -0.03 -0.02", "Si#10": "-0.09 -0.05 0.19"}, "changes_of_bonds_with_those_moves": {"Mg#1–C#2": -0.11, "Mg#1–C#5": 1.16}, "isotopes_in_r²SCAN": [{"change": "²⁶Mg in place of ²⁴Mg at Mg#1", "wavenumber_cm⁻¹": 646, "shift_cm⁻¹": -0.7}, {"change": "¹³C in place of ¹²C at C#5", "no_value": "It then mixes with other modes, or no longer counts as local."}], "by_method_with_96_sites_and_one_k_point_cm⁻¹": {"r²SCAN": 647, "HSE06": 638, "PBEsol": 640, "RPBE": 646}, "methods'_range_as_%_of_their_mean": 1.4}], "light_atoms_in_r²SCAN": [{"atom": "Mg#1", "neighbours_Å": {"C#2": 2.065, "C#3": 2.105, "C#4": 2.114, "C#5": 2.135}, "principal_axes": [{"axis": "-0.03 0.01 1.00", "force_constant_eV/Å²": 12.1, "own_wavenumber_cm⁻¹": 371, "quartiles_cm⁻¹": [230, 280, 410]}, {"axis": "0.17 0.98 -0.01", "force_constant_eV/Å²": 9.79, "own_wavenumber_cm⁻¹": 333, "quartiles_cm⁻¹": [240, 280, 350]}, {"axis": "0.98 -0.17 0.03", "force_constant_eV/Å²": 9.39, "own_wavenumber_cm⁻¹": 326, "quartiles_cm⁻¹": [240, 280, 340]}]}], "bonds_by_method_with_96_sites_and_one_k_point_Å": {"mean from Mg#1 to C#2, C#3, C#4 and C#5": {"r²SCAN": 2.101, "HSE06": 2.109, "PBEsol": 2.099, "RPBE": 2.099}}, "host_crystal": {"primitive_cell_Å": ["3.0779 0.0000 0.0000", "-1.5390 2.6655 0.0000", "0.0000 0.0000 10.0772"], "supercell_matrices": {"160 sites": [[0, 4, 0], [2, -1, -1], [-5, -2, 0]], "96 sites": [[4, 2, 0], [-2, 2, 0], [1, 2, 1]]}}, "run_times": ["r²SCAN relaxation, force constants and local modes, in VASP, in the small cell (96 atoms): 8,226 s on 16 vCPUs (Intel Xeon).", "r²SCAN relaxation, force constants and local modes, in VASP, in the main cell (160 atoms): 11,436 s on 16 vCPUs (Intel Xeon).", "r²SCAN relaxation and displacements, in VASP, in the small cell (96 atoms): 2,856 s on 16 vCPUs (AMD EPYC).", "HSE06 relaxation and displacements, in VASP, in the small cell (96 atoms): 2,866 s on 32 vCPUs (AMD EPYC).", "PBEsol relaxation and displacements, in VASP, in the small cell (96 atoms): 855 s on 16 vCPUs (AMD EPYC).", "RPBE relaxation and displacements, in VASP, in the small cell (96 atoms): 1,338 s on 16 vCPUs (AMD EPYC).", "r²SCAN single point at another spin, in VASP, in the small cell, 2 runs (96 atoms): 184 to 187 s each on 16 vCPUs (AMD EPYC, Intel Xeon)."]}